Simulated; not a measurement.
{"property": "local vibrational modes of a defect", "host": "β-Si₃N₄", "formula": "Si3N4", "defect": "P on a site of Si paired with Ti on a site of Si", "symbol": "P_Si–Ti_Si", "charge": "0", "space_group_of_the_host": "P6_3/m", "series": ["Local modes of P on a site of Si paired with another defect, in β-Si₃N₄", "Local modes of P_Si–Ti_Si in β-Si₃N₄, by charge", "Local modes of P_Si–Ti_Si(0) across hosts"], "method": "Every value is calculated by DFT, and not measured, in the plane-wave PAW program VASP 6.6.1, and is in the meta-GGA r²SCAN unless it's under another method's name. The cell has 84 sites, on the lattice of r²SCAN in our DFT code, with one mean-value k-point, a cutoff of 500 eV and the PAW files N_GW_new, P_GW, Si and Ti_sv_GW. Each run began with a rough one in PBEsol. The form and spin that it starts from were the lowest at this charge in HSE06, in a search of many sites, shapes and spins in our DFT code, on an earlier build, in which this charge is stable for some Fermi levels. That leaves out states whose carrier spreads into the host's bands. Such a search misses a lower form in about 4% of cases. r²SCAN relaxed that start, and moved the light atom (P#1) by ±0.02 Å along three axes. The other force constants began as the perfect supercell's in r²SCAN, with guessed springs for new bonds. Those that a local mode needs were then calculated, by further moves along it, until at least 95% of it lay along calculated moves. That analysis is by our own code. To compare methods, the screened hybrid HSE06 and the GGAs PBEsol and RPBE were each set to relax the defect in that cell, and to move it there along the highest of those modes, up to three (only the highest of a degenerate set), allowing for a small change in their shape. All keep that one lattice. Each method's own would change its values. There is no dispersion term, spin–orbit coupling, temperature or zero-point expansion of the lattice.", "lab_check": "For modes of heavier atoms, r²SCAN passed a check against 45 measured lines in semiconductors, with none in an oxide. It found no mode for one. Its harmonic values of the rest were 2.0% off on average and 9% at worst, and its changes between defects in one host were 8% off, with the right sign in 269 of the 270 that were over 3%. HSE06 was about 2% off, and PBEsol and RPBE 3 to 4% too low. Over both H and heavier atoms, 45 isotope shifts were 4.6% off. Most of the measured lines were read in abstracts, reviews and tables, and no mode in a gap of the host's bands was among them.", "known_error": "In 95 defects in oxides, nitrides and other crystals with wide gaps, a cell of about twice this size changed local modes by 0.5% on average and 2.6% at most, but for one that relaxed otherwise. A 2×2×2 k-mesh changed those of about 120 defects by 0.2% on average and 3% at most. Harder PAW files at 950 eV changed 115 defects' modes by 0.5% on average and 7% at most. Moving every atom changed three defects' by at most 0.2%. A mode near a band's edge can count as local in one cell and not in another, and one can be missed if it's weakly localised, above all in a gap, or if it lies mostly on a displaced neighbour. Under 1,000 cm⁻¹ HSE06's values, which come from its forces, are now and then rough. ", "definitions": "A local mode here lies outside the perfect crystal's phonon bands (over 1% above their top, or in a gap and 2.5% clear of them), and has at least 30% of its kinetic energy on the light atoms and their neighbours. The defect's other atoms may have modes of their own, which are given apart, and only where they were calculated and lie over 2% above the bands. The point group is that of the atoms within about 3 Å of the defect, to 0.05 Å. Modes that it makes degenerate are given as one, at their mean, since the cell's shape and its k-points can split them, and can lower the point group too. Wavenumbers are harmonic unless they're called anharmonic, and are for each element's commonest isotope. Whether a mode shows in infrared absorption or Raman scattering isn't calculated. A light atom's force constants and own wavenumbers are with every other atom held, along its three principal axes, and aren't lines of a spectrum. Its quartiles are those of the wavenumbers among which its kinetic energy along that axis is shared once all atoms move. Inside the host's bands these are rough, since they rest mostly on the perfect crystal's force constants, and are no sharp lines. A small v is a vacancy.", "structure_in_r²SCAN": {"shape": "One Ti lies on a 4-fold site of Si, with 4 N at 1.91 to 1.98 Å. One P lies on a 4-fold site of Si, with 4 N at 1.58 to 1.67 Å. Those two atoms are 3.01 Å apart.", "point_group": "C1", "atoms_Å": {"P#1": "0.000 0.000 0.000", "N#2": "0.007 1.000 1.227", "N#3": "-0.039 0.891 -1.399", "N#4": "1.332 -0.996 0.045", "N#5": "-1.320 -1.021 0.058", "Ti#6": "0.143 0.142 3.003"}, "largest_force_left_eV/Å": 0.008}, "electrons_in_r²SCAN": {"net_spin_μB": 1, "moments_in_the_atoms'_spheres_μB": {"Ti#6": 0.7}, "least_gap_within_one_spin_at_the_k_point_eV": 1.18, "energies_of_other_net_spins_above_it_unrelaxed_eV": {"3 μB": 4.32}}, "top_of_the_host's_phonon_bands_in_r²SCAN": "1121 cm⁻¹, from the force constants of a perfect cell of 168 sites. Those lack the long-range field of the longest longitudinal optical waves, which may lie higher, or in a gap. Without that field a gap among the optical bands can also close, and a mode in it then isn't listed.", "local_modes": [{"r²SCAN_wavenumber_cm⁻¹": 1162, "degeneracy": 1, "lies": "4% above the host's phonon bands, but so near them that the longest longitudinal optical waves, which the cell lacks, may reach it", "motion": "It mainly stretches N#2–P#1.", "shares_of_its_kinetic_energy": {"N#2": 0.68, "P#1": 0.14}, "moves_for_a_longest_of_1": {"P#1": "-0.01 -0.21 -0.23", "N#2": "-0.04 0.81 0.58", "N#3": "-0.01 0.07 0.00", "N#4": "0.08 -0.05 -0.01"}, "changes_of_bonds_with_those_moves": {"P#1–N#2": 1.27}, "isotopes_in_r²SCAN": [{"change": "¹⁵N in place of ¹⁴N at N#2", "wavenumber_cm⁻¹": 1136, "shift_cm⁻¹": -25.2}], "by_method_cm⁻¹": {"r²SCAN": 1162, "HSE06": 1171, "PBEsol": 1137, "RPBE": 1147}, "methods'_range_as_%_of_their_mean": 3.0}], "light_atoms_in_r²SCAN": [{"atom": "P#1", "neighbours_Å": {"N#2": 1.583, "N#3": 1.659, "N#4": 1.664, "N#5": 1.67}, "principal_axes": [{"axis": "-0.03 -0.64 -0.77", "force_constant_eV/Å²": 56.9, "own_wavenumber_cm⁻¹": 707, "quartiles_cm⁻¹": [370, 630, 870]}, {"axis": "0.04 -0.77 0.64", "force_constant_eV/Å²": 45.0, "own_wavenumber_cm⁻¹": 629, "quartiles_cm⁻¹": [360, 550, 700]}, {"axis": "1.00 0.02 -0.05", "force_constant_eV/Å²": 39.3, "own_wavenumber_cm⁻¹": 588, "quartiles_cm⁻¹": [300, 550, 690]}]}], "bonds_by_method_Å": {"P#1–N#2": {"r²SCAN": 1.583, "HSE06": 1.583, "PBEsol": 1.591, "RPBE": 1.591}}, "host_crystal": {"primitive_cell_Å": ["0.0000 0.0000 -2.9061", "3.8027 -6.5865 0.0000", "-7.6055 0.0000 0.0000"], "supercell_matrices": {"84 sites": [[2, 1, 0], [2, -1, -1], [-2, 0, -1]]}}, "run_times": ["r²SCAN relaxation, force constants and local modes, in VASP, in the small cell (84 atoms): 1,425 s on 16 vCPUs (AMD EPYC).", "HSE06 relaxation and displacements, in VASP, in the small cell (84 atoms): 4,146 s on 32 vCPUs (AMD EPYC).", "PBEsol relaxation and displacements, in VASP, in the small cell (84 atoms): 306 s on 16 vCPUs (AMD EPYC).", "RPBE relaxation and displacements, in VASP, in the small cell (84 atoms): 519 s on 16 vCPUs (AMD EPYC).", "r²SCAN single point at another spin, in VASP, in the small cell (84 atoms): 189 s on 16 vCPUs (AMD EPYC)."]}